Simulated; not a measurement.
{"material": "Pm-3m CsPbF₃(110) on F-43m ZnSe(110)", "family": "junctions of semiconductors and insulators", "design": {"substrate": "ZnSe", "film": "CsPbF3", "fit": 1}, "method": "One abrupt interface between two stoichiometric slabs in vacuum, at 0 K, with the film strained to the substrate. Indices are on the axes of each space group's standard setting. Each crystal was relaxed beforehand in r²SCAN+rVV10 in VASP. The learned potential PET-MAD ranked its faces and endings, and with D3 chose the arrangement, and but for magnetic metals and some other magnets set the film's thinning and inner displacements and each slab's far face, which DFT holds as they are. r²SCAN+rVV10 in our DFT code (PAW, 480 eV, dipole correction) relaxed up to 6 Å on each side of the interface, and the same atoms of each slab alone, for up to three pairs of endings. The values are those of the pair with the highest work of separation less the cost of its two cuts, which is the potential's less what the bare slabs gain in DFT. Band edges are those of the unstrained bulk crystals in HSE06, plus any spin–orbit shift, lined up by the atoms' potentials in each slab's middle, and followed to the interface along any field there. The spin–orbit shifts of CsPbF₃ are HSE06's own, on that build. They're how far the whole zone's edges move, against the mean potential, when the coupling is turned on. The spin–orbit shifts of ZnSe are from r²SCAN in VASP.", "check_against_measurements": {"summary": "The valence offsets were compared with published measurements on 103 pairs, whatever face was measured, and the conduction offsets on 40, many of them derived from measured gaps. They were 0.91 and 0.93 eV off (root mean square). Half of the valence offsets were within 0.38 eV, but 19 missed by over 1 eV, and the worst by 3.9 eV. Sorted afterwards, those with a face that is said to be made neutral by a partly filled plane, or with a warning of a field, did no better than predicting no change, and those with a gap of over 6 eV were about 1.2 eV off. The work and the dipole are unchecked. About a fifth of the library was added after this comparison: most of its magnets, ordered alloys and semimetals, every crystal of over 24 atoms, and those with Pr, Nd or a noble gas.", "properties": {"valence offset": {"bar": "missed, with a mean error in a change of 0.92 eV, against a bar of 0.35 and 1.76 for predicting no change", "least_change_taken_as_resolved": "0.95 eV"}, "conduction offset": {"bar": "missed, with a mean error in a change of 0.70 eV, against a bar of 0.35 and 1.42 for predicting no change", "least_change_taken_as_resolved": "0.95 eV"}}}, "known_limit": "Our DFT code often warns that a k-mesh, which is shifted off Γ, lacks the crystal's symmetry. For 107 bulk crystals with that warning, the HSE06 gaps were within 0.1 eV of VASP's. Its effect on the slabs is untested.", "warnings": ["Nothing tests how far the two crystals would react in time, or whether this interface could be grown. Other faces, endings or oxygen contents can give very different values."], "caution": "Some of these results are doubtful; see the notes after them.", "substrate": {"formula": "ZnSe", "space_group": "F-43m", "lattice_lengths_A": [5.645, 5.645, 5.645], "face": "(110)", "cells_in_the_ending": 1, "outer_planes_before_relaxing": "ZnSe, ZnSe at 2.0 Å", "on_the_relaxed_bare_face": "each element's outermost atom lies at a depth of 0.0 Å for Se and 0.6 Å for Zn", "hse06_gap_eV": 2.34, "r2scan_rvv10_gap_without_spin_orbit_coupling_eV": 1.87, "spin_orbit_coupling_included": true, "bare_ionisation_energy_eV": 6.18, "bare_electron_affinity_eV": 3.84}, "film": {"formula": "CsPbF3", "space_group": "Pm-3m", "lattice_lengths_A": [4.801, 4.801, 4.801], "face": "(110)", "cells_in_the_ending": 1, "outer_planes_before_relaxing": "F, CsPbF at 1.7 Å (the cut goes through a plane of F₂, and leaves it partly filled, with F)", "on_the_relaxed_bare_face": "each element's outermost atom lies at a depth of 0.0 Å for F, 0.6 Å for Pb and 0.9 Å for Cs", "note": "The lattice lengths are the unstrained crystal's, and the bare levels the strained film's.", "hse06_gap_eV": 2.59, "r2scan_rvv10_gap_without_spin_orbit_coupling_eV": 3.04, "spin_orbit_coupling_included": true, "bare_ionisation_energy_eV": 4.7, "bare_electron_affinity_eV": 2.11}, "fit": "2 cells of CsPbF₃(110) on 3 of ZnSe(110), with [1-10] along [1-1-2], in 67.6 Å² and 120 atoms; the film is strained by +1.8% and +1.8% in the plane and −1.7% along its normal", "values": {"valence_offset_eV": -0.32, "conduction_offset_eV": -0.07, "work_of_separation_J_per_m2": 0.45, "shortest_distance_across_A": 1.98, "interface_dipole_eV": -1.8, "alignment": "between types I and II, as the two conduction edges are nearly level"}, "standard_errors": {}, "definitions": {"valence_offset_eV": "The film's valence edge less the substrate's.", "conduction_offset_eV": "The film's conduction edge less the substrate's.", "work_of_separation_J_per_m2": "The energy to part the interface into two relaxed slabs, with the film still strained.", "shortest_distance_across_A": "The shortest distance between an atom of the substrate and one of the film.", "interface_dipole_eV": "How far joining raises the film's levels against the substrate's, from where a common vacuum level puts them."}, "search": ["the learned potential PET-MAD, with D3's dispersion, relaxed 32 placings, and has a work of separation of 0.48 J/m² for this one", "ZnSe ends, before relaxing and in one cell of its face, in ZnSe, ZnSe at 2.0 Å", "CsPbF₃ ends, before relaxing and in one cell of its face, in F, CsPbF at 1.7 Å (the cut goes through a plane of F₂, and leaves it partly filled, with F)"], "other_endings": [], "bonding": "shortest distance across 1.98 Å (F–Zn, the film's atom first); contacts within 1.17 times their covalent radii and 0.7 Å of both atoms' shortest: F–Zn 3.0 per nm² at 1.98–2.00 Å, Pb–Se 1.5 per nm² at 3.06 Å, Cs–Se 3.0 per nm² at 3.51 Å", "structure": {"cell_A": [[3.991, 5.645, 0.0], [-7.983, 5.645, 0.0], [0.0, 0.0, 51.84]], "symbols": "Zn Se Zn Se Zn Se Zn Se Zn Se Zn Se Zn Se Zn Se Zn Se Zn Se Zn Se Zn Se Zn Se Zn Se Zn Se Zn Se Zn Se Zn Se Zn Se Zn Se Zn Se Zn Se Zn Se Zn Se Zn Se Zn Se Zn Se Zn Se Zn Se Zn Se F Cs Pb F F F Cs Pb F F F Cs Pb F F F Cs Pb F F F Cs Pb F F F Cs Pb F F F Cs Pb F F F Cs Pb F F F Cs Pb F F F Cs Pb F F F Cs Pb F F F Cs Pb F F", "substrate_atoms": 60, "positions_from_the_learned_potential_A": [[-2.0, 8.88, 7.35], [-3.99, 4.36, 6.72], [-3.99, 5.63, 8.79], [-2.0, 7.05, 8.89], [-1.99, 8.48, 10.89], [-3.99, 9.9, 10.85], [-3.99, 5.64, 12.86], [-2.0, 7.06, 12.86], [-2.0, 8.47, 14.85], [-3.99, 9.88, 14.85], [-3.99, 5.64, 16.85], [-2.0, 7.06, 16.85], [-2.0, 8.47, 18.85], [-3.99, 9.88, 18.85], [-3.97, 5.64, 20.86], [-1.99, 7.06, 20.83], [-1.93, 8.51, 22.79], [-3.98, 9.86, 22.77], [-3.96, 5.89, 24.77], [-1.94, 7.23, 24.82], [1.99, 3.24, 7.35], [-3.99, 10.0, 6.72], [-3.99, 11.28, 8.79], [-5.99, 7.05, 8.89], [2.0, 2.83, 10.89], [0.0, 4.25, 10.85], [0.0, 0.0, 12.86], [-5.99, 7.06, 12.86], [2.0, 2.82, 14.85], [0.0, 4.23, 14.85], [0.0, 0.0, 16.85], [-5.99, 7.06, 16.85], [2.0, 2.82, 18.85], [0.0, 4.23, 18.85], [-0.01, 0.03, 20.8], [-5.98, 7.06, 20.85], [1.98, 2.83, 22.85], [-0.04, 4.18, 22.79], [0.03, 0.4, 24.28], [-6.01, 7.22, 24.94], [-2.0, 3.24, 7.35], [-0.0, 4.36, 6.72], [0.0, 5.63, 8.79], [2.0, 7.05, 8.89], [-1.99, 2.83, 10.89], [-3.99, 4.25, 10.85], [0.0, 5.64, 12.86], [-2.0, 1.41, 12.86], [-2.0, 2.82, 14.85], [-3.99, 4.23, 14.85], [0.0, 5.64, 16.85], [2.0, 7.06, 16.85], [-2.0, 2.82, 18.85], [-3.99, 4.23, 18.85], [-0.0, 5.64, 20.83], [1.98, 7.06, 20.86], [-2.04, 2.78, 22.92], [-3.96, 4.29, 22.91], [-0.08, 5.68, 24.68], [1.97, 7.02, 24.94], [-1.64, 8.08, 45.12], [-0.34, 5.69, 44.2], [-4.4, 4.19, 44.43], [-2.46, 2.67, 44.1], [-3.28, 5.75, 42.8], [-1.02, 8.96, 42.5], [-2.24, 2.99, 41.07], [-2.26, 7.2, 41.12], [-0.28, 5.74, 40.97], [-1.24, 8.63, 39.46], [-3.24, 5.81, 39.46], [-0.24, 5.81, 37.79], [-4.23, 4.4, 37.79], [-2.24, 2.99, 37.79], [-3.24, 5.81, 36.12], [-1.24, 8.63, 36.12], [-2.24, 2.99, 34.45], [-2.24, 7.22, 34.45], [-0.24, 5.81, 34.45], [-1.24, 8.63, 32.79], [-3.24, 5.81, 32.79], [-0.2, 5.83, 31.28], [-4.25, 4.4, 31.16], [-2.39, 2.89, 31.36], [-2.87, 5.77, 29.68], [-1.36, 8.74, 29.34], [-2.28, 3.14, 27.98], [-2.24, 7.09, 27.86], [0.32, 6.12, 28.46], [-3.79, 5.25, 26.64], [2.35, 5.26, 45.12], [-4.33, 8.52, 44.2], [-0.41, 1.37, 44.43], [-6.45, 5.5, 44.1], [0.71, 2.93, 42.8], [2.97, 6.14, 42.5], [-6.24, 5.82, 41.07], [1.73, 4.38, 41.12], [-4.27, 8.56, 40.97], [2.75, 5.81, 39.46], [0.76, 2.99, 39.46], [-4.23, 8.63, 37.79], [-0.24, 1.58, 37.79], [-6.23, 5.81, 37.79], [0.76, 2.99, 36.12], [2.75, 5.81, 36.12], [-6.23, 5.81, 34.45], [1.75, 4.4, 34.45], [-4.23, 8.63, 34.45], [2.75, 5.81, 32.79], [0.76, 2.99, 32.79], [-4.2, 8.63, 31.19], [-0.3, 1.57, 31.12], [-6.28, 5.91, 31.32], [0.66, 3.13, 29.16], [2.94, 5.51, 29.56], [-6.19, 5.83, 28.17], [1.7, 4.52, 27.71], [-4.2, 8.18, 28.25], [-0.19, 4.5, 26.26]], "relaxed_positions_A": [[-2.0, 8.88, 7.35], [-3.99, 4.36, 6.72], [-3.99, 5.63, 8.79], [-2.0, 7.05, 8.89], [-1.99, 8.48, 10.89], [-3.99, 9.9, 10.85], [-3.99, 5.64, 12.86], [-2.0, 7.06, 12.86], [-2.0, 8.47, 14.85], [-3.99, 9.88, 14.85], [-3.99, 5.64, 16.85], [-2.0, 7.06, 16.85], [-2.0, 8.47, 18.85], [-3.99, 9.88, 18.85], [-3.97, 5.64, 20.86], [-1.98, 7.07, 20.83], [-1.92, 8.51, 22.79], [-3.97, 9.86, 22.77], [-3.96, 5.9, 24.78], [-1.93, 7.24, 24.82], [1.99, 3.24, 7.35], [-3.99, 10.0, 6.72], [-3.99, 11.28, 8.79], [-5.99, 7.05, 8.89], [2.0, 2.83, 10.89], [0.0, 4.25, 10.85], [0.0, 0.0, 12.86], [-5.99, 7.06, 12.86], [2.0, 2.82, 14.85], [0.0, 4.23, 14.85], [0.0, 0.0, 16.85], [-5.99, 7.06, 16.85], [2.0, 2.82, 18.85], [0.0, 4.23, 18.85], [-0.01, 0.03, 20.8], [-5.97, 7.06, 20.85], [1.98, 2.83, 22.86], [-0.04, 4.18, 22.8], [0.04, 0.41, 24.27], [-6.0, 7.23, 24.95], [-2.0, 3.24, 7.35], [-0.0, 4.36, 6.72], [0.0, 5.63, 8.79], [2.0, 7.05, 8.89], [-1.99, 2.83, 10.89], [-3.99, 4.25, 10.85], [0.0, 5.64, 12.86], [-2.0, 1.41, 12.86], [-2.0, 2.82, 14.85], [-3.99, 4.23, 14.85], [0.0, 5.64, 16.85], [2.0, 7.06, 16.85], [-2.0, 2.82, 18.85], [-3.99, 4.23, 18.85], [-0.0, 5.64, 20.84], [1.98, 7.07, 20.87], [-2.04, 2.77, 22.93], [-3.95, 4.3, 22.91], [-0.07, 5.68, 24.69], [1.97, 7.01, 24.96], [-1.65, 8.08, 45.09], [-0.34, 5.69, 44.17], [-4.41, 4.19, 44.4], [-2.46, 2.67, 44.07], [-3.29, 5.75, 42.77], [-1.02, 8.96, 42.46], [-2.25, 2.99, 41.03], [-2.26, 7.19, 41.09], [-0.29, 5.73, 40.94], [-1.25, 8.63, 39.43], [-3.24, 5.81, 39.43], [-0.25, 5.81, 37.76], [-4.24, 4.4, 37.76], [-2.25, 2.99, 37.76], [-3.24, 5.81, 36.09], [-1.25, 8.63, 36.09], [-2.25, 2.99, 34.42], [-2.25, 7.22, 34.42], [-0.25, 5.81, 34.42], [-1.25, 8.63, 32.75], [-3.24, 5.81, 32.75], [-0.22, 5.81, 31.25], [-4.26, 4.39, 31.13], [-2.42, 2.91, 31.37], [-2.86, 5.75, 29.69], [-1.38, 8.74, 29.34], [-2.29, 3.14, 27.98], [-2.24, 7.06, 27.86], [0.35, 6.12, 28.47], [-3.77, 5.28, 26.67], [2.34, 5.25, 45.09], [-4.34, 8.51, 44.17], [-0.42, 1.36, 44.4], [-6.46, 5.49, 44.07], [0.7, 2.92, 42.77], [2.97, 6.14, 42.46], [-6.24, 5.81, 41.03], [1.73, 4.37, 41.09], [-4.28, 8.55, 40.94], [2.74, 5.81, 39.43], [0.75, 2.99, 39.43], [-4.24, 8.63, 37.76], [-0.25, 1.57, 37.76], [-6.24, 5.81, 37.76], [0.75, 2.99, 36.09], [2.74, 5.81, 36.09], [-6.24, 5.81, 34.42], [1.75, 4.4, 34.42], [-4.24, 8.63, 34.42], [2.74, 5.81, 32.75], [0.75, 2.99, 32.75], [-4.21, 8.62, 31.14], [-0.31, 1.56, 31.09], [-6.31, 5.94, 31.33], [0.66, 3.12, 29.14], [2.97, 5.48, 29.56], [-6.21, 5.81, 28.15], [1.69, 4.51, 27.68], [-4.19, 8.14, 28.25], [-0.21, 4.51, 26.28]], "largest_force_eV_per_A": 0.069}, "notes_on_the_results": {"warnings": ["CsPbF₃'s bare levels, and so the dipole, are those of its partly filled plane, and may be far from a real surface's. So may the line-up, where the crystals hardly bond.", "The joined cell has rearranged, moving an atom of F in CsPbF₃ by 1.8 Å, and another search could end elsewhere.", "Alone, the slab of CsPbF₃ has rearranged, moving an atom of F by 1.3 Å, much as in the joined cell. Its bare levels are that slab's, and the work is measured against it.", "The comparison with measurements had no search of the whole zone, and took every spin–orbit shift from r²SCAN, so it doesn't test how the edges of CsPbF₃ are found here."]}, "run_times": ["structure search with the learned potential PET-MAD and D3 (120 atoms): 123 s on 16 vCPUs (Intel Xeon).", "r²SCAN+rVV10 potentials and edges of a bulk crystal in our DFT code, 2 runs (2 to 5 atoms): 5 s each on 16 vCPUs (AMD EPYC, Intel Xeon).", "HSE06 band edges of a bulk crystal in our DFT code, 2 runs (2 to 5 atoms): 5 to 6 s each on 16 vCPUs (AMD EPYC).", "r²SCAN+rVV10 relaxation of a slab in our DFT code, 3 runs (60 to 120 atoms): 37 to 320 s each on 16 vCPUs (AMD EPYC, Intel Xeon).", "r²SCAN+rVV10 single point of a slab in our DFT code, 3 runs (60 to 120 atoms): 30 to 170 s each on 16 vCPUs (Intel Xeon).", "HSE06 band edges of ZnSe, at listed points and over the zone, in our DFT code (2 atoms): 10 s on 16 vCPUs (Intel Xeon).", "HSE06 band edges of CsPbF₃, at listed points and over the zone, in our DFT code (5 atoms): 9 s on 16 vCPUs (AMD EPYC).", "HSE06 band edges of CsPbF₃ over the zone, without and with spin–orbit coupling, each started from r²SCAN, in our DFT code (5 atoms): 24 s on 16 vCPUs (Intel Xeon)."]}